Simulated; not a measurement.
{"material": "amorphous Ge₂₈As₂₁S₅₁", "family": "chalcogenide glasses", "design": {"Ge": 28, "As": 21, "Sb": 0, "Si": 0, "Ga": 0, "chalcogens": {"S": 100}}, "nominal_atomic_percent": {"Ge": 28, "As": 21, "S": 51.0}, "method": "One small cell of this glass, which a learned potential quenched from the melt. r²SCAN-D3 in the DFT code relaxed the atoms without spin, in a cell whose volume the potential had set, and HSE06 was run on the result. A gap lies between a cell's highest filled and lowest empty levels at Γ. The gap without tail states leaves about four orbitals per hundred atoms out of each band. The formation energy is from the elements' crystals, with no correction. The quench is many orders of magnitude faster than any real melt's, and the glass has no hydrogen or pores, so a deposited film may be denser or lighter. This composition may crystallise or unmix when it is really melted. In tests r²SCAN-D3 lowered the potential's resting cells by 20 to 75 meV/atom, so the potential's structures are approximate.", "check_against_measurements": "None of these values has been checked against measurements.", "atoms_in_the_cell": {"As": 16, "Ge": 22, "S": 40}, "shows_crystalline_order": false, "formation_energy_ev_per_atom": -0.17, "r2scan_gap_ev": 1.124, "r2scan_gap_without_tail_states_ev": 1.805, "hse06_gap_ev": 1.605, "hse06_gap_without_tail_states_ev": 2.341, "relaxation": {"converged": true, "steps": 9, "energy_change_ev": -1.369, "largest_force_left_ev_per_angstrom": 0.048}, "structure_from_the_learned_potential": {"cubic_cell_side_angstrom": 12.792, "positions_angstrom": {"As": [[11.42, 2.741, 8.244], [8.811, 12.731, 2.674], [5.112, 7.65, 9.963], [6.606, 0.573, 1.688], [12.097, 5.839, 11.269], [5.727, 5.521, 8.844], [3.022, 8.032, 8.702], [4.739, 5.355, 5.774], [12.754, 1.088, 6.843], [1.315, 6.088, 0.046], [3.429, 7.333, 4.898], [10.51, 8.481, 3.464], [11.922, 1.798, 10.497], [9.96, 0.384, 10.995], [1.805, 2.784, 7.101], [10.308, 9.715, 12.242]], "Ge": [[8.336, 4.574, 11.978], [12.233, 8.465, 6.012], [7.984, 1.752, 10.339], [7.467, 2.716, 7.145], [5.767, 2.213, 3.322], [11.07, 6.319, 2.075], [8.239, 9.434, 3.139], [1.276, 10.746, 7.885], [10.524, 7.215, 12.566], [0.442, 11.469, 0.238], [3.016, 9.176, 0.557], [3.83, 9.016, 6.612], [6.592, 9.203, 8.807], [2.841, 2.336, 3.981], [9.149, 1.898, 4.119], [11.665, 3.583, 12.176], [4.996, 8.391, 3.353], [5.776, 11.043, 1.522], [9.103, 10.143, 10.095], [12.513, 1.599, 2.335], [6.412, 1.879, 12.275], [3.396, 0.393, 0.466]], "S": [[0.504, 3.139, 0.912], [12.136, 9.604, 7.94], [7.528, 9.74, 1.036], [8.716, 8.47, 8.643], [6.501, 6.281, 6.857], [11.589, 12.634, 1.249], [4.405, 10.791, 12.502], [1.636, 0.024, 11.805], [7.041, 7.745, 3.961], [2.393, 10.647, 5.956], [11.204, 2.758, 3.774], [7.566, 3.492, 3.727], [6.969, 10.771, 10.367], [8.379, 6.767, 12.068], [10.092, 11.933, 9.141], [1.49, 0.642, 3.377], [4.418, 1.412, 11.447], [2.691, 10.126, 9.51], [3.739, 5.095, 7.801], [8.119, 11.324, 4.319], [1.616, 3.837, 5.09], [8.66, 3.873, 9.868], [9.72, 3.401, 0.498], [4.698, 10.607, 3.427], [9.051, 1.256, 6.237], [12.357, 10.11, 11.463], [1.563, 10.321, 1.805], [0.489, 6.954, 1.932], [0.922, 6.909, 6.12], [0.93, 0.046, 8.576], [6.771, 1.071, 8.615], [4.337, 7.565, 1.396], [10.218, 7.562, 5.508], [6.314, 4.085, 12.744], [0.41, 4.115, 8.323], [12.156, 9.852, 4.238], [4.042, 3.332, 2.368], [2.028, 7.949, 11.777], [5.835, 9.982, 6.845], [4.606, 1.442, 5.067]]}}, "structure_relaxed_by_dft": {"cubic_cell_side_angstrom": 12.792, "positions_angstrom": {"As": [[11.481, 2.806, 8.323], [8.772, 12.763, 2.34], [5.051, 7.654, 10.031], [6.497, 0.597, 1.467], [12.27, 5.735, 11.302], [5.651, 5.601, 8.698], [2.938, 8.023, 8.835], [4.652, 5.522, 5.656], [12.59, 0.992, 6.947], [1.416, 5.957, 0.092], [3.254, 7.483, 4.852], [10.693, 8.494, 3.512], [11.892, 1.683, 10.495], [9.875, 0.384, 11.022], [1.78, 2.552, 7.017], [10.403, 9.614, 12.289]], "Ge": [[8.298, 4.583, 12.089], [12.279, 8.506, 6.093], [8.01, 1.811, 10.266], [7.172, 2.67, 6.923], [5.722, 2.292, 3.096], [11.178, 6.272, 2.241], [8.383, 9.492, 3.026], [1.291, 10.789, 8.008], [10.725, 7.13, 12.679], [0.487, 11.419, 0.435], [3.019, 9.057, 0.563], [3.789, 8.97, 6.724], [6.525, 9.236, 8.895], [2.878, 2.478, 3.939], [9.046, 1.88, 3.911], [11.589, 3.502, 12.13], [5.035, 8.353, 3.413], [5.77, 10.975, 1.42], [9.161, 10.106, 10.136], [12.516, 1.546, 2.398], [6.302, 1.949, 12.074], [3.485, 0.34, 0.396]], "S": [[0.417, 3.0, 0.881], [12.114, 9.746, 7.961], [7.626, 9.871, 0.93], [8.659, 8.523, 8.639], [6.469, 6.424, 6.752], [11.641, 12.421, 1.65], [4.394, 10.688, 12.454], [1.604, 0.025, 11.985], [7.185, 7.784, 3.773], [2.33, 10.593, 6.059], [11.182, 2.604, 3.893], [7.552, 3.534, 3.431], [7.051, 10.764, 10.498], [8.513, 6.747, 12.205], [10.105, 11.922, 9.178], [1.564, 0.746, 3.403], [4.33, 1.364, 11.318], [2.692, 10.168, 9.617], [3.632, 5.219, 7.668], [8.194, 11.473, 4.092], [1.754, 3.951, 5.115], [8.619, 3.964, 9.959], [9.682, 3.366, 0.565], [4.819, 10.601, 3.365], [8.693, 1.245, 6.011], [12.319, 10.404, 11.502], [1.615, 10.159, 1.9], [0.647, 6.473, 2.149], [0.856, 6.901, 6.292], [1.035, 0.108, 8.626], [6.825, 1.076, 8.567], [4.441, 7.565, 1.361], [10.181, 7.759, 5.558], [6.224, 4.1, 12.725], [0.686, 3.918, 8.441], [12.233, 9.919, 4.286], [4.006, 3.448, 2.251], [1.829, 7.968, 11.837], [5.73, 10.104, 6.99], [4.686, 1.481, 4.907]]}}, "run_times": ["a learned potential's quench at 0.5 K/ps in LAMMPS, 4 melts to a run, 4 runs (400 atoms): 6,341 to 6,609 s each on 4 vCPUs (AMD EPYC).", "a learned potential's quench of 6 small cells in LAMMPS (78 atoms): 265 s on 4 vCPUs (AMD EPYC).", "r²SCAN-D3 relaxation, 6 runs (78 to 83 atoms): 55 to 369 s each on 16 vCPUs (AMD EPYC, Intel Xeon).", "r²SCAN-D3 single point, 6 runs (78 to 83 atoms): 7 to 55 s each on 16 vCPUs (AMD EPYC, Intel Xeon).", "HSE06 single point, 6 runs (78 to 83 atoms): 19 to 87 s each on 16 vCPUs (AMD EPYC, Intel Xeon)."]}